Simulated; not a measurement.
{"title": "Cl dissolved in Au, between its sites and at its vacancies", "series": ["Cl in elemental metals, at vacancies", "Cl in elemental metals, between the sites", "Light impurities in Au, at vacancies", "Light impurities in Au, between the sites"], "method": "Plane-wave PAW DFT in VASP 6.6.1, in a neutral periodic cell of the ideal crystal, of fixed size, with no spin–orbit coupling. The supercells have no spin, though PBEsol tested the guest's main structures for a moment. The learned potentials PET-MAD-S 1.6 and PET-OMat-S 1.0 proposed structures and shaped the optimiser's steps, and give none of the values. r²SCAN relaxed them with quicker settings: a coarse 2×2×2 k-mesh, a smearing of 0.2 eV, a cutoff of 400 eV, and softer PAW datasets, some with fewer semicore shells. Those also gave the guest's force constants, by central differences with the host held still. Its final energies are single points at 500 eV, with the recommended or harder datasets, on a 5×5×5 mesh in the coarse mesh's density (Harris's energy), extrapolated from a smearing of 0.1 eV to none. For those each structure was given any symmetry that it had within 0.1 Å, and stretched to those datasets' lattice, which was relaxed at 800 eV. r²SCAN+rVV10, PBEsol and RPBE gave single points at those structures on the coarse mesh, stretched to each one's own lattice (for r²SCAN+rVV10 only to first order, by the pressure), and take r²SCAN's correction for the mesh and its force constants. Each relaxed its own gases and elements.", "search": "Each potential relaxed the guest from starts all over the crystal and within 2.8 Å of each vacancy, and shook the lowest forms. r²SCAN screened the unlike low ones by single points, and relaxed the likeliest. A lower form can be missed, and the guest meets no other defect or guest. Twenty random cases were searched again, harder and from another seed but with the same potentials. They gave no lower interstitial, and one trap that was 0.04 eV lower. ", "definitions": "A solution energy is that of putting one guest atom in the crystal, in the lowest form found, and is positive where that costs energy. It's static unless it has the zero-point energies, of the guest and the gas alone. At a vacancy the guest may take the empty site or lie beside it, and the removed atom joins the host. A binding energy is that gained when an interstitial guest meets a vacancy that is already there. A solubility is the guests per host atom in equilibrium with 1 bar of each named gas, for an ideal gas and guests that don't meet. Above about −2 it only says how far the guest's activity must fall for the solution to be dilute, and any compound that the guest forms with the host would cap it. Values at a temperature count the guest's own harmonic vibrations and its equivalent places, but not the host's vibrations, expansion, melting or changes of phase, which can be worth a decade or two. A relaxation volume is the defect's swelling of the crystal at a fixed shape: the rise in the cell's pressure times its volume, over the bulk modulus for an even scaling of the perfect crystal. A free crystal's can differ much where the crystal is anisotropic or its atoms shift under pressure, and a small one even in sign. The strain energy is roughly what the even swelling would release, and hasn't been taken off.", "known_errors": "We found no sound measurement for this sort of guest and host, so these values are unchecked. In tests, a still finer mesh moved solution and binding energies by up to 0.07 eV (6%) in eight cases, harder datasets at 600 eV by up to 0.04 eV (1%) in six, and a self-consistent density moved five solution energies by up to 0.03 eV (1%). Seventeen metals' vacancies were within 3% of a second program's. The fine mesh's own correction can be 0.6 eV (20 to 60%), so the other methods, which borrow it, aren't wholly independent. The cell's size wasn't tested. Relaxation volumes come from the coarse mesh, and were up to 12% off for five interstitials, and probably about 20% for copper's vacancy, though one doubtful test gave 50%.", "doubts": ["Some of these results are doubtful; see the notes after them."], "host": {"name": "Au", "structure": "face-centred cubic", "space_group": "Fm-3m (225)", "r²SCAN lattice constants, Å": [4.127, 4.127, 4.127], "r²SCAN bulk modulus, under a uniform stretch with no relaxation, GPa": 154, "supercell": "108 sites, about 12 Å or more from their images"}, "forms": {"as an interstitial": {"solution energy, eV": {"from Cl₂ gas": {"static": {"r²SCAN": 2.98, "r²SCAN+rVV10": 2.98, "PBEsol": 3.34, "RPBE": 3.11}, "with zero-point energies": {"r²SCAN": 3.01, "r²SCAN+rVV10": 3.01, "PBEsol": 3.37, "RPBE": 3.14}}, "from HCl, leaving H₂": {"static": {"r²SCAN": 3.95, "r²SCAN+rVV10": 3.95, "PBEsol": 4.27, "RPBE": 4.02}, "with zero-point energies": {"r²SCAN": 3.95, "r²SCAN+rVV10": 3.95, "PBEsol": 4.27, "RPBE": 4.02}}}, "agreement": "r²SCAN, r²SCAN+rVV10, PBEsol and RPBE put the static solution energy from Cl₂ gas from 2.98 to 3.34 eV, a spread of 12% of r²SCAN's value.", "log₁₀ of the solubility in this form": {"under Cl₂": {"100 °C": {"r²SCAN": -45.0, "r²SCAN+rVV10": -45.0, "PBEsol": -49.8, "RPBE": -46.8}, "400 °C": {"r²SCAN": -26.8, "r²SCAN+rVV10": -26.9, "PBEsol": -29.5, "RPBE": -27.8}, "800 °C": {"r²SCAN": -18.3, "r²SCAN+rVV10": -18.4, "PBEsol": -20.0, "RPBE": -19.0}}, "under HCl and H₂": {"100 °C": {"r²SCAN": -58.3, "r²SCAN+rVV10": -58.2, "PBEsol": -62.6, "RPBE": -59.2}, "400 °C": {"r²SCAN": -34.4, "r²SCAN+rVV10": -34.4, "PBEsol": -36.8, "RPBE": -34.9}, "800 °C": {"r²SCAN": -23.2, "r²SCAN+rVV10": -23.2, "PBEsol": -24.7, "RPBE": -23.6}}}, "r²SCAN's lowest form": {"form": "The guest lies 1.79 Å from the nearest site, which is one of Au.", "guest's nearest atoms' distances, Å": {"Au": [2.4, 2.4, 2.4, 2.4]}, "guest's Bader charge, e": -0.34, "guest's Bader volume, Å³": 15.3, "quanta of the guest's vibrations, meV": [33, 33, 33], "relaxation volume, Å³": 32.8, "strain energy of the fixed cell, eV": 0.27, "atoms around the guest (x y z from it, Å)": "Au 1.38 1.38 1.38; Au -1.38 -1.38 1.38; Au 1.38 -1.38 -1.38; Au -1.38 1.38 -1.38; Au 1.03 1.03 -3.11; Au -1.03 -1.03 -3.11; Au 1.03 -1.03 3.11; Au -1.03 1.03 3.11; Au -3.11 1.03 1.03; Au 3.11 -1.03 1.03; Au 1.03 -3.11 1.03; Au -1.03 3.11 1.03; Au -3.11 -1.03 -1.03; Au 3.11 1.03 -1.03; Au 1.03 3.11 -1.03; Au -1.03 -3.11 -1.03"}, "other low forms": [{"static energy over that form, eV": {"r²SCAN": 0.23, "r²SCAN+rVV10": 0.24, "PBEsol": 0.34, "RPBE": 0.26}, "in r²SCAN": {"form": "The guest lies 2.06 Å from the nearest site, which is one of Au.", "guest's nearest atoms' distances, Å": {"Au": [2.55, 2.55, 2.55, 2.55, 2.55, 2.55]}, "guest's Bader charge, e": -0.4, "guest's Bader volume, Å³": 15.0, "quanta of the guest's vibrations, meV": [26, 26, 26], "relaxation volume, Å³": 33.3, "strain energy of the fixed cell, eV": 0.28, "atoms around the guest (x y z from it, Å)": "Au 0.00 0.00 -2.55; Au 0.00 0.00 2.55; Au -2.55 0.00 0.00; Au 2.55 0.00 0.00; Au 0.00 -2.55 0.00; Au 0.00 2.55 0.00; Au -2.04 -2.04 -2.04; Au -2.04 2.04 -2.04"}}]}, "at a vacancy": {"lone vacancy's formation energy, eV": {"r²SCAN": 0.42, "r²SCAN+rVV10": 0.59, "PBEsol": 0.65, "RPBE": 0.27}, "solution energy, with the making of the vacancy, eV": {"from Cl₂ gas": {"static": {"r²SCAN": 0.96, "r²SCAN+rVV10": 0.86, "PBEsol": 1.13, "RPBE": 1.31}, "with zero-point energies": {"r²SCAN": 0.97, "r²SCAN+rVV10": 0.86, "PBEsol": 1.14, "RPBE": 1.32}}, "from HCl, leaving H₂": {"static": {"r²SCAN": 1.94, "r²SCAN+rVV10": 1.82, "PBEsol": 2.07, "RPBE": 2.22}, "with zero-point energies": {"r²SCAN": 1.92, "r²SCAN+rVV10": 1.8, "PBEsol": 2.05, "RPBE": 2.2}}}, "binding energy, eV": {"static": {"r²SCAN": 2.44, "r²SCAN+rVV10": 2.72, "PBEsol": 2.85, "RPBE": 2.07}, "with zero-point energies": {"r²SCAN": 2.46, "r²SCAN+rVV10": 2.74, "PBEsol": 2.88, "RPBE": 2.09}}, "agreement": "r²SCAN, r²SCAN+rVV10, PBEsol and RPBE put the static binding energy from 2.07 to 2.85 eV, a spread of 32% of r²SCAN's value.", "log₁₀ of the vacancies per host atom that would trap half of the guests": {"100 °C": {"r²SCAN": -33.5, "r²SCAN+rVV10": -37.2, "PBEsol": -39.1, "RPBE": -28.5}, "400 °C": {"r²SCAN": -18.8, "r²SCAN+rVV10": -20.8, "PBEsol": -21.9, "RPBE": -16.0}, "800 °C": {"r²SCAN": -11.9, "r²SCAN+rVV10": -13.2, "PBEsol": -13.9, "RPBE": -10.2}}, "log₁₀ of the solubility in this form, with vacancies in equilibrium": {"under Cl₂": {"100 °C": {"r²SCAN": -17.2, "r²SCAN+rVV10": -15.7, "PBEsol": -19.5, "RPBE": -21.9}, "400 °C": {"r²SCAN": -11.2, "r²SCAN+rVV10": -10.4, "PBEsol": -12.5, "RPBE": -13.8}, "800 °C": {"r²SCAN": -8.4, "r²SCAN+rVV10": -7.9, "PBEsol": -9.2, "RPBE": -10.0}}, "under HCl and H₂": {"100 °C": {"r²SCAN": -30.5, "r²SCAN+rVV10": -28.9, "PBEsol": -32.3, "RPBE": -34.3}, "400 °C": {"r²SCAN": -18.8, "r²SCAN+rVV10": -17.9, "PBEsol": -19.8, "RPBE": -20.9}, "800 °C": {"r²SCAN": -13.3, "r²SCAN+rVV10": -12.7, "PBEsol": -13.9, "RPBE": -14.6}}}, "in r²SCAN": {"form": "The guest is on a site of Au, 0.0 Å from its centre.", "guest's nearest atoms' distances, Å": {"Au": [2.98, 2.98, 2.98, 2.98, 2.98, 2.98, 2.98, 2.98, 2.98, 2.98, 2.98, 2.98]}, "guest's Bader charge, e": -0.43, "guest's Bader volume, Å³": 17.4, "quanta of the guest's vibrations, meV": [17, 17, 17], "relaxation volume, Å³": 4.0, "strain energy of the fixed cell, eV": 0.0, "atoms around the guest (x y z from it, Å)": "Au -2.11 -2.11 0.00; Au -2.11 2.11 0.00; Au 2.11 -2.11 0.00; Au 2.11 2.11 0.00; Au 0.00 -2.11 -2.11; Au 0.00 2.11 -2.11; Au -2.11 0.00 -2.11; Au 2.11 0.00 -2.11; Au 0.00 -2.11 2.11; Au 0.00 2.11 2.11; Au -2.11 0.00 2.11; Au 2.11 0.00 2.11"}}}, "notes_on_the_results": {"doubts": ["The fixed cell holds 0.27 eV of strain with the lowest interstitial, and in a larger one its energy would probably be lower by half of that or more."]}, "run_times": ["a perfect crystal, relaxed in r²SCAN in VASP, 3 runs (1 atoms): 52 to 102 s each on 32 vCPUs (AMD EPYC).", "a perfect crystal, relaxed in PBEsol in VASP, 2 runs (1 atoms): 42 to 45 s each on 32 vCPUs (AMD EPYC).", "a perfect crystal, relaxed in RPBE in VASP, 2 runs (1 atoms): 50 to 63 s each on 32 vCPUs (AMD EPYC).", "a perfect crystal, relaxed in r²SCAN+rVV10 in VASP, 2 runs (1 atoms): 89 to 118 s each on 32 vCPUs (AMD EPYC).", "a reference gas, relaxed in r²SCAN in VASP, with its vibrations, 3 runs (2 atoms): 197 to 272 s each on 16 vCPUs (AMD EPYC).", "a reference gas, relaxed in PBEsol in VASP, with its vibrations, 3 runs (2 atoms): 118 to 195 s each on 16 vCPUs (AMD EPYC).", "a reference gas, relaxed in RPBE in VASP, with its vibrations, 3 runs (2 atoms): 90 to 118 s each on 16 vCPUs (AMD EPYC).", "a reference gas, relaxed in r²SCAN+rVV10 in VASP, with its vibrations, 3 runs (2 atoms): 550 to 918 s each on 16 vCPUs (AMD EPYC).", "single points in r²SCAN and r²SCAN+rVV10 in VASP, with Bader charges by critic2, and r²SCAN's levels on the fine mesh, 7 runs (107 to 109 atoms): 1,811 to 4,981 s each on 32 vCPUs (AMD EPYC, Intel Xeon).", "a PBEsol single point in VASP, on the coarse mesh, 7 runs (107 to 109 atoms): 519 to 882 s each on 16 vCPUs (AMD EPYC, Intel Xeon).", "a RPBE single point in VASP, on the coarse mesh, 7 runs (107 to 109 atoms): 775 to 1,149 s each on 16 vCPUs (AMD EPYC, Intel Xeon).", "a search for forms and paths with the learned potential PET-MAD-S 1.6, which only proposes structures (109 atoms): 369 s on 8 vCPUs (AMD EPYC).", "a search for forms and paths with the learned potential PET-OMat-S 1.0, which only proposes structures (109 atoms): 170 s on 8 vCPUs (AMD EPYC).", "the choice of the next runs, with any further paths from the learned potential PET-MAD-S 1.6, 4 runs: 2 to 5 s each on 4 vCPUs (AMD EPYC, Intel Xeon).", "a r²SCAN single point in VASP, to screen a proposed structure, 7 runs (109 atoms): 634 to 2,598 s each on 16 vCPUs (AMD EPYC, Intel Xeon).", "a r²SCAN relaxation in VASP, with the guest's force constants, 3 runs (108 to 109 atoms): 1,964 to 2,231 s each on 32 vCPUs (AMD EPYC, Intel Xeon).", "a r²SCAN search for a saddle in VASP, with the guest's force constants and a descent to its ends, 2 runs (109 atoms): 3,701 to 4,785 s each on 32 vCPUs (AMD EPYC, Intel Xeon).", "PBEsol single points in VASP, with and without spin, 3 runs (108 to 109 atoms): 1,334 to 1,589 s each on 16 vCPUs (AMD EPYC, Intel Xeon).", "a search for single sites' forms with the learned potential PET-MAD-S 1.6, which only proposes structures (107 atoms): 309 s on 4 vCPUs (AMD EPYC).", "a search for single sites' forms with the learned potential PET-OMat-S 1.0, which only proposes structures (107 atoms): 146 s on 4 vCPUs (AMD EPYC).", "a r²SCAN relaxation in VASP (107 atoms): 1,010 s on 32 vCPUs (Intel Xeon).", "a search for the guest's forms at a vacancy with the learned potential PET-MAD-S 1.6, which only proposes structures (108 atoms): 174 s on 8 vCPUs (Intel Xeon).", "a search for the guest's forms at a vacancy with the learned potential PET-OMat-S 1.0, which only proposes structures (108 atoms): 112 s on 8 vCPUs (Intel Xeon)."]}